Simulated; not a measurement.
{"series": "Paramagnetic pairs with Zr on a site of La in hexagonal La₂O₃, at the charge -3", "what_changes": "its partner (a small v is a vacancy)", "about": "These values are gathered from the members' own records, and the series may have further members that aren't given here. A pair of members is compared in the methods that have both. The methods disagree on it if two put it in opposite orders, each by more than any stated margin, and it's otherwise too close to tell if one is within that margin. Signs are counted likewise. A percentage is null where the mean size is within the margin. Agreement between methods doesn't show that they're right.", "quantities": [{"quantity": "the principal hyperfine coupling of ¹³⁹La, for the shell and along the axis where it's largest in HSE06, in MHz", "methods_and_checks": ["These are calculated by DFT in VASP, in HSE06, a dielectric-dependent PBE0, r²SCAN and PBEsol, all at HSE06's static structure, with no spin–orbit coupling. Even in the hybrids, a small isotropic part can be off by tens of per cent or more for that reason, as each record's tests on radicals show. Each cell has one k-point. For the same spin density a coupling goes as 1/S. Against measured couplings, HSE06's median error in size was 7% for nuclei other than transition-metal guests' own, which passed our check, and 39% for those, which missed it: d³ and d⁵ ions were too small, and the d⁷ and d⁸ ions of Co, Ni and Cu too large."], "members": [{"member": "v_La, S = 1/2", "note": "a small coupling of Zr is rough; its spin is spread widely", "HSE06": 42.1}, {"member": "v_O, S = 1", "note": "on site 2 of O's 2 kinds (4 La at a mean 2.39 Å in the crystal); another state is close; a small coupling of Zr is rough", "HSE06": 123.0, "DD-PBE0": 120.0, "r²SCAN": 145.0}]}, {"quantity": "the principal hyperfine coupling of ¹⁷O, for the shell and along the axis where it's largest in HSE06, in MHz", "methods_and_checks": ["These are calculated by DFT in VASP, in HSE06, a dielectric-dependent PBE0, r²SCAN and PBEsol, all at HSE06's static structure, with no spin–orbit coupling. Even in the hybrids, a small isotropic part can be off by tens of per cent or more for that reason, as each record's tests on radicals show. Each cell has one k-point. For the same spin density a coupling goes as 1/S. Against measured couplings, HSE06's median error in size was 7% for nuclei other than transition-metal guests' own, which passed our check, and 39% for those, which missed it: d³ and d⁵ ions were too small, and the d⁷ and d⁸ ions of Co, Ni and Cu too large."], "members": [{"member": "v_La, S = 1/2", "note": "a small coupling of Zr is rough; its spin is spread widely", "HSE06": -10.2}, {"member": "v_O, S = 1", "note": "on site 2 of O's 2 kinds (4 La at a mean 2.39 Å in the crystal); another state is close; a small coupling of Zr is rough", "HSE06": -6.59, "DD-PBE0": -6.52, "r²SCAN": -8.4, "PBEsol": -4.0}]}]}